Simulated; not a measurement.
{"film": "amorphous In–Zn oxide (In:Zn = 1:2)", "defect": "one Cl in place of an O", "series": "Cl atoms in place of O in amorphous In–Zn oxide (In:Zn = 1:2), from site to site", "method": "Plane-wave PAW DFT in our DFT code, at the one k-point (¼, ¼, ¼) and at the film's own fixed lattice. r²SCAN found the structures, with the middle of a smooth cutoff at 330 eV in the searches and then at 540 eV. HSE06, DD-PBE0 and HISS are single points at those structures, at 510 eV. DD-PBE0 has 1/ε∞ = 0.249 of exact exchange, by the film's calculated ε∞, and HISS is a double range-separated hybrid. An even number of electrons was relaxed without spin, and then tested for a lower magnetic state in r²SCAN, but not in the hybrids. \"HSE06, relaxed\" is no single point, but has each structure converged again in HSE06. At each charge DFT relaxed starting structures about the site. Where a first round of those gave a form of the wanted sort, with an even number of electrons, a learned potential proposed more. The lowest form of that sort was taken, which needn't be the lowest in the cell. Where hops were searched, it then settled, step by step, into any lower minimum that it reaches with its charge kept, either over less than 0.2 eV or, if that minimum is no hop away, by a way no higher than its lowest hop. The film wasn't annealed about it. At +1 it's the ion Cl⁻ at the chosen O's site, or within 2.5 Å of it. At −1, r²SCAN searched for a form that traps two further electrons on metals, of which one lies within 4.2 Å of that site or of the ion. Where there is none, or the level (+1/−1) lies over the conduction edge, it's a shallow donor as far as this search shows, and any such trap is at most metastable. Its starts had the ion at or beside its site, so that form and level are for an ion that has had no time to diffuse away. Parting into a neutral vacancy and a distant ion is often lower, and is estimated apart, where both were calculated. That adds the vacancy's formation energy to that of the added ion that is its cell's lowest in r²SCAN, with no interaction or barrier. Charge 0 wasn't searched, since all three traps of one electron that we tested gave it to the band in a larger cell. A hop moves the defect by over 1.5 Å, or changes which anions are bonded to each other. It keeps its charge all the way, and in r²SCAN has a barrier back of at least 0.15 eV. Ways on which the charge leaves for a band weren't aimed at, and don't count. A move of under 2.5 Å counts only if the ion both loses a metal and gains one. Changing places with an O was hardly searched. A hop may only cross the void that it's in, and leaving that can take several times as much, so the lowest doesn't show how mobile it is. Its hops were aimed at places between the film's atoms. Most leave its own site vacant, though an O may move in. Those by way of a second vacancy, which may be far lower, weren't searched. A hop's barrier is r²SCAN's highest saddle over the start, with no zero-point energy or correction for images. Where it has several, those within 0.1 eV of that one were tested too, and some lower ones, as where its prefactor is large. Its rate adds the waiting time over any of them that lengthens the wait by a quarter or more in some method. An untested one may still be the slowest. A rate is along that one way, and counts no time in any minimum but the start. A hop's end may fall further. A single hop may be undone, so these aren't the activation energies of diffusion. Climbing-image nudged elastic bands (NEBs) ran towards the likeliest neighbouring minima. A saddle was sought at each hump, and any that converged was relaxed down both sides, until saddles, or NEBs with no hump, joined the two ends, or a few rounds had run. The lowest hops found are given, with each sort of end in turn. Rates are from harmonic transition-state theory with quantum modes and no thermal expansion, times Skodje and Truhlar's tunnelling factor for a parabolic barrier. A prefactor is one saddle's rate divided by exp(−barrier/kT), so it includes the zero-point energy, which the barrier leaves out. Every method's rate has r²SCAN's prefactor, in which any other mode within 15 cm⁻¹ of zero counts as 15. The modes are the whole cell's, at the lower cutoff. Structures and charges are r²SCAN's. A way that was still unjoined after a few rounds of NEBs was dropped, unless those put it under every joined hop, in which case more were run. In, Ga and Zn count as bonded to O, F or N within 2.65, 2.35 and 2.5 Å, and to Cl within 0.35 more. Two anions are bonded within 2.1 Å, or 2.3 with Cl. A metal's count of O leaves out an added O₂. Its bond to O is broken or made if it passes that length by 0.15 Å on both sides.", "film's_making": "The film is modelled by 7 cubic, periodic and stoichiometric cells of 156 atoms, with no surface and no hydrogen of their own. A learned potential cooled each from a melt, at 10 K/ps from 1,900 to 700 K, at no pressure. 1 more of this film's cells was dropped for beginning to crystallise. r²SCAN relaxed the cells to zero pressure, though a cube keeps a shear stress of about 1 GPa, and aged them: it put a vacancy (neutral, and +2) or a proton at each O, or a hydride beside each metal atom, relaxed, undid that and relaxed again, and kept any form that was over 0.04 eV lower with no O–O or metal–metal bond. A wider search can still find lower ones. A sputtered or ALD film isn't made so, and its structure may differ.", "known_errors": "At 14 sites of seven such defects in two compositions, r²SCAN's search was repeated with about twice the starts and paths. Two, of F and Cl in an O's place, found lower starts and hadn't ended. Of the others' 14 lowest barriers, eight stayed within 0.05 eV, and six fell, by 3 to 23%, so a lower hop is often missed. Converged again in cells four times as large, in r²SCAN at the lower cutoff, 13 barriers moved by 0.06 eV (root mean square; 4% of their mean), and one of them by about 20%. Another, which moves 26 atoms, didn't converge there. At the same structures, 94 r²SCAN barriers, none of them O₂'s, differed in VASP by 0.05 eV (root mean square; 4% of their mean), and the oxide ion's by 9%. Against the RPA at the same structures, 131 barriers of F, Cl, N₂ and the oxide ion differed by 8% in r²SCAN, 4% in HSE06, 5% in DD-PBE0 and 14% in HISS (root mean squares, over their mean of 1.3 eV). These defects' prefactors weren't tested, and nor was the harmonic approximation.", "lab_check": "We know of no measured barrier or rate that is surely this defect's, so these values are unchecked.", "cell": {"atoms": "In24 Zn48 O84", "side_Å": 12.44, "film's_density_g/cm³": 6.17}, "site": "cell 3, site 97 (In2Zn2), an O that was chosen at random, apart from its cell's others, though its defect then led to a lower form of the cell", "charges": [{"charge": "+1", "start": {"it_is": "a chloride ion", "its_anions": [{"atom": "Cl", "its_metals_(and_how_many_O_each_has)": "Zn at 2.49 Å (4 O), Zn at 2.52 Å (4 O), Zn at 2.56 Å (4 O), Zn at 2.62 Å (3 O), In at 2.80 Å (5 O)", "Bader_charge_e": -0.68}]}, "search": "75 relaxations at neighbouring places, 54 NEBs and 44 saddles, some of which may be the same", "hops": [{"hop": "Cl shifts within its site", "its_move_Å": 2.68, "its_metals": {"kept": "Zn2", "lost": "InZn2", "gained": "In2"}, "from_its_site_at_the_start_and_the_end_Å": [2.8, 0.1], "an_O_ends_within_1_Å_of_where_it_was": false, "saddles_on_the_way": 6, "film's_change": {"furthest_move": "O by 2.90 Å", "move_over_0.5_Å": "9 O, 1 Cl, 2 Zn and 1 In", "bonds_broken": "5 In–O and 6 Zn–O", "bonds_made": "3 In–O and 3 Zn–O"}, "saddle": {"its_unstable_mode_moves_most": "Cl", "its_anions": [{"atom": "Cl", "its_metals_(and_how_many_O_each_has)": "Zn at 2.19 Å (3 O), Zn at 2.46 Å (4 O), In at 2.55 Å (4 O)", "Bader_charge_e": -0.65}], "atoms_within_3.5_Å_of_the_moving_Cl_xyz": "Cl 0.00 0.00 0.00; Zn 0.67 -0.32 2.06; Zn -0.44 -0.47 -2.38; In -0.19 2.37 -0.92; O -1.55 1.17 -1.97; O 0.22 -2.29 -1.61; O 2.40 -1.12 1.58; O -0.59 1.03 2.85; Zn -3.11 0.83 -0.82; O 0.39 3.28 0.87; Zn -0.44 -3.41 -0.06", "imaginary_wavenumber_cm⁻¹": 68}, "end": {"it_is": "a chloride ion", "its_anions": [{"atom": "Cl", "its_metals_(and_how_many_O_each_has)": "Zn at 2.26 Å (3 O), Zn at 2.48 Å (4 O), In at 2.51 Å (4 O), In at 2.72 Å (5 O)", "Bader_charge_e": -0.64}]}, "end_over_the_start_eV": {"r²SCAN": 0.59, "HSE06": 0.46, "DD-PBE0": 0.46, "HISS": 0.14, "HSE06, relaxed": 0.45}, "barrier_eV": {"r²SCAN": 0.79, "HSE06": 0.73, "DD-PBE0": 0.73, "HISS": 0.49, "HSE06, relaxed": 0.72}, "barrier's_range_across_methods": {"eV": 0.29, "percent_of_their_mean": 43}, "zero-point_change_eV": 0.1, "rates": {"100 °C": {"prefactor_THz": 0.0059, "log10_of_the_rate_per_second": {"r²SCAN": -0.9, "HSE06": 0.0, "DD-PBE0": -0.1, "HISS": 3.1, "HSE06, relaxed": 0.0}, "range_in_decades": 4.0}, "250 °C": {"prefactor_THz": 0.0086, "log10_of_the_rate_per_second": {"r²SCAN": 2.3, "HSE06": 2.9, "DD-PBE0": 2.9, "HISS": 5.2, "HSE06, relaxed": 3.0}, "range_in_decades": 2.8}, "400 °C": {"prefactor_THz": 0.01, "log10_of_the_rate_per_second": {"r²SCAN": 4.1, "HSE06": 4.6, "DD-PBE0": 4.6, "HISS": 6.3, "HSE06, relaxed": 4.6}, "range_in_decades": 2.2}}, "notes": ["Much of the cell rearranges on the way, so its barrier and prefactor may depend strongly on the cell's size."]}], "barriers_of_the_other_hops_that_were_found,_in_r²SCAN_at_the_lower_cutoff_eV": [1.18, 2.21, 2.91], "notes": ["While its hops were searched, it settled 0.64 eV under the first search's lowest form, in r²SCAN, and they start from there.", "r²SCAN's search also met a minimum 0.22 eV under the start, with the defect 4.7 Å away and 16 of the atoms moved by over 0.5 Å. That may be a gain of the film's own."]}], "note_on_the_runs": "A run of rough relaxations has up to four, with the time of all and the steps of the longest.", "run_times": ["rough r²SCAN relaxations of a search, in our DFT code, 36 runs (156 atoms): 293 to 2,206 s each on 4 vCPUs (AMD EPYC, AMD EPYC 9755, Intel Xeon).", "rough r²SCAN bands, with their saddles and descents, in our DFT code, 68 runs (156 atoms): 183 to 4,865 s each on 4 vCPUs (AMD EPYC, AMD EPYC 9755, Intel Xeon).", "r²SCAN saddle search and single point, in our DFT code (156 atoms): 256 s on 8 vCPUs (AMD EPYC 9755).", "single points in HSE06, DD-PBE0, HISS, with the search for lower states, in our DFT code, 2 runs (156 atoms): 37 to 40 s each on one H100.", "HSE06 saddle search and single point, in our DFT code (156 atoms): 28 s on one H100.", "r²SCAN relaxation and single point, in our DFT code (156 atoms): 302 s on 8 vCPUs (Intel Xeon).", "HSE06 relaxation and single point, in our DFT code (156 atoms): 26 s on one H100.", "the whole cell's rough r²SCAN force constants, by finite differences, in our DFT code, 6 runs (156 atoms): 143 to 195 s each on one H100.", "single points in r²SCAN, HSE06, DD-PBE0, HISS, with the search for lower states, in our DFT code, 5 runs (156 atoms): 37 to 45 s each on one H100."]}